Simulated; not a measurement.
{"property": "ideal shear strength", "host": "ZnS", "host_structure": "zinc-blende", "load": "shear on (1 1 1) along [-1 -1 2]", "series": ["Ideal strengths of zinc-blende ZnS", "The ideal strength of zinc-blende crystals in shear on (1 1 1) along [-1 -1 2]"], "definition": "The crystal's (1 1 1) planes, whose normal is z, are sheared evenly towards [-1 -1 2], which is x, with its atoms and the other five stresses relaxed. The ideal strength is the first peak of the true stress against the engineering strain, along a path that keeps the cell's periodicity and the symmetry that the load leaves. It is an upper bound for a crystal with no defects, and real ones usually fail far below it.", "method": "r²SCAN, PBEsol and RPBE each relaxed the crystal and followed its own path, in VASP 6.6.1 (a patched build), in a cell of 2 atoms with 5,832 k-points and Gaussian smearing of 0.1 eV. All values are from plane waves to 600 eV and the PAW datasets Zn_GW and S_h. Stresses were corrected for the basis's Pulay stress. An optimiser of ours relaxed whatever the load's symmetry leaves free, until what was left should change the stress by about 1% or 0.02 GPa, though a point, even the peak, can be some 6% high where the crystal is about to give way. The highest point was then nudged, within that symmetry, and relaxed again more tightly. A fall of under 2% or 0.03 GPa isn't counted as a peak. The peak is the highest calculated point, so its strain can be off by half a step, and its stress can be about 2% low. HSE06 is a single point at r²SCAN's peak, on 125 k-points. Its stress is the slope of its energy along that path, with r²SCAN's change to the finer mesh added, so it only estimates its own peak. The runs had no spin. r²SCAN's path was tested near its highest stress, and further back if it was unstable there. The test took the phonons by finite displacements (Phonopy), at the 16 wavevectors of a supercell of 32 atoms with 64 k-points, and long waves in every direction from the elastic constants under that stress. It misses instabilities at other wavevectors, and any that has healed by that strain. Wavevectors are in the conventional cell's reciprocal vectors. Gaps are those on the k-mesh. There is no spin–orbit coupling, zero-point motion or temperature.", "known_errors": "On the cases calculated so far, the main method missed its check against published measurements, most of them taken from abstracts or at second hand: a crystal's lowest limit in shear differed from the stress at an indenter's first pop-in by 38% (1.9 GPa) at the median of 22 crystals, and was the higher in 12, and the order was right in 83% of the pairs whose measurements differ by over 30%. In a sample of cases, a finer k-mesh with less smearing moved most peaks by under 1%, but several metals' by up to 7%. Where a curve pauses, the mesh can also decide whether that pause counts as the first peak, and so change the value severalfold. Single points in a second code, our DFT code, on the same structures gave most peak stresses within 2%, and all over 1 GPa within 6%. Where PBEsol's peak was estimated in the same way as HSE06's, as a test, it missed that functional's own by 1% at the median, but by over 10% in a few cases.", "peak_stress_GPa": {"r2SCAN": 10.5, "PBEsol": 10.3, "RPBE": 8.22, "HSE06": 10.2}, "agreement": "The methods span 2.28 GPa, or 23% of their mean size.", "strain_at_the_peak_percent": {"r2SCAN": 35.0, "PBEsol": 35.0, "RPBE": 31.5}, "how_the_path_ends": {"r2SCAN, PBEsol and RPBE": "The stress passes through a smooth peak."}, "earlier_instability": "In r²SCAN the path becomes unstable at about 28.1% strain and 9.4 GPa, which is 89% of its highest stress, by a long elastic wave that runs along about (-0.4, 0, 0.9) in x, y and z and moves the atoms along (0, 1, 0). Beyond that the crystal would leave this path. It may fail there, or turn into a less symmetric form that carries more, which wasn't followed.", "peak_stress_over_modulus_under_this_load_r2SCAN": 0.391, "unstrained_crystal": {"space_group": "F-43m (216)", "conventional_cell_to_which_the_indices_refer": {"r2SCAN": {"a_ang": 5.393}, "PBEsol": {"a_ang": 5.36}, "RPBE": {"a_ang": 5.513}}, "modulus_under_this_load_from_the_elastic_constants_r2SCAN_GPa": 26.9, "the_same_from_a_parabola_through_the_path's_first_three_points_r2SCAN_GPa": 26.2, "structure_r2SCAN": {"cell_ang": [[1.101, -1.907, 3.114], [1.101, 1.907, 3.114], [-2.202, 0.0, 3.114]], "atoms_ang": ["Zn 0.000 0.000 0.000", "S 0.000 0.000 2.335"]}}, "path_r2SCAN": {"columns": ["strain_percent", "stress_GPa", "energy_meV_per_atom", "volume_change_percent", "strain_along_z_percent", "the_Zn–S_bond_that_stretches_most_ang", "gap_eV"], "rows": ["0.0 | 0.0 | 0.0 | 0.0 | 0.0 | 2.335 | 2.69", "1.4 | 0.38 | 0.3 | 0.0 | 0.0 | 2.335 | 2.66", "3.5 | 0.99 | 2.1 | -0.1 | 0.0 | 2.336 | 2.62", "7.0 | 2.08 | 8.6 | -0.2 | 0.0 | 2.339 | 2.53", "10.5 | 3.26 | 19.9 | -0.3 | 0.1 | 2.345 | 2.43", "14.0 | 4.51 | 36.5 | -0.4 | 0.3 | 2.354 | 2.31", "17.5 | 5.8 | 58.5 | -0.6 | 0.5 | 2.367 | 2.18", "21.0 | 7.08 | 86.2 | -0.8 | 0.9 | 2.385 | 2.05", "24.5 | 8.3 | 119.3 | -1.1 | 1.3 | 2.408 | 1.93", "28.0 | 9.37 | 157.9 | -1.2 | 1.9 | 2.439 | 1.68", "31.5 | 10.2 | 200.8 | -1.3 | 2.6 | 2.481 | 1.4", "35.0 | 10.5 | 246.2 | -0.9 | 3.6 | 2.549 | 1.19", "36.8 | 10.4 | 268.9 | -0.6 | 4.2 | 2.595 | 1.12", "38.5 | 9.67 | 289.6 | 0.8 | 5.4 | 2.688 | 1.12"]}, "tests_of_stability_r2SCAN": {"columns": ["strain_percent", "lowest_phonon", "stiffness_of_the_softest_long_wave_GPa"], "rows": ["21.0 | 1.88 THz at q = (0.5, 0.5, 0) | 5.1", "28.0 | 1.61 THz at q = (0.5, 0.5, 0) | 0.1", "31.5 | 1.43 THz at q = (0.5, 0.5, 0) | -2.3"]}, "path_PBEsol_strain_percent_and_stress_GPa": "0.0 0.0; 1.4 0.37; 3.5 0.96; 7.0 2.01; 10.5 3.15; 14.0 4.35; 17.5 5.58; 21.0 6.8; 24.5 7.98; 28.0 9.0; 31.5 9.81; 35.0 10.3; 38.5 10.1; 42.0 0.42", "path_RPBE_strain_percent_and_stress_GPa": "0.0 0.0; 1.4 0.35; 3.5 0.9; 7.0 1.88; 10.5 2.92; 14.0 4.02; 17.5 5.12; 21.0 6.19; 24.5 7.17; 28.0 7.92; 29.8 8.17; 31.5 8.22; 32.4 8.21; 33.2 7.88", "at_the_highest_stress_r2SCAN": {"space_group": "Cm (8)", "stresses_xx_yy_zz_yz_xz_xy_GPa_tension_positive": [0.01, 0.0, -0.01, 0.0, 10.5, 0.0], "bonds_in_the_cell_with_their_lengths_unstrained_and_here_ang": ["1 Zn–S: 2.34 to 2.55", "2 Zn–S: 2.34 to 2.36", "1 Zn–S: 2.34 to 2.28"], "structure": {"cell_ang": [[2.176, -1.848, 3.226], [2.176, 1.848, 3.226], [-1.082, 0.0, 3.226]], "atoms_ang": ["Zn -0.100 0.000 0.041", "S 0.917 0.000 2.378"]}}, "gaps_there_on_HSE06's_mesh_eV": {"HSE06": 2.23, "r2SCAN": 1.53}, "run_times": ["r²SCAN relaxation of the crystal, in VASP (2 atoms): 142 s on 16 vCPUs (AMD EPYC).", "r²SCAN relaxations along the path, in VASP, 4 runs (2 atoms): 1,445 to 1,716 s each on 16 vCPUs (AMD EPYC, Intel Xeon).", "HSE06 single point at the peak, in VASP (2 atoms): 276 s on 32 vCPUs (AMD EPYC).", "r²SCAN single point at the peak, in VASP (2 atoms): 18 s on 16 vCPUs (Intel Xeon).", "r²SCAN phonons and stiffness of the unstrained crystal, in VASP (32 atoms): 3,180 s on 32 vCPUs (AMD EPYC).", "r²SCAN phonons and stiffness of the strained crystal, in VASP, 3 runs (32 atoms): 6,514 to 10,042 s each on 32 vCPUs (AMD EPYC, Intel Xeon).", "PBEsol relaxation of the crystal, in VASP (2 atoms): 24 s on 16 vCPUs (AMD EPYC).", "PBEsol relaxations along the path, in VASP, 2 runs (2 atoms): 282 to 2,461 s each on 16 vCPUs (AMD EPYC).", "RPBE relaxation of the crystal, in VASP (2 atoms): 23 s on 16 vCPUs (AMD EPYC).", "RPBE relaxations along the path, in VASP, 2 runs (2 atoms): 1,227 to 1,281 s each on 16 vCPUs (AMD EPYC)."]}